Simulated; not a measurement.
{"formula": "Hf2NiPd", "space_group": "C2/m", "property": "plasma frequency and Fermi velocity", "method": {"name": "r²SCAN", "program": "The DFT code and BoltzTraP2 26.3.1", "known_error": "In our tests on 28 metals, its plasma frequencies missed the measured ones by 13% in the median and were mostly too high, most of all in the magnets Fe and FeSn, at 1.7 and 2.6 times the measured."}, "notes": ["BoltzTraP2 interpolated the bands from 414 irreducible k-points. The sums over the Fermi surface are at 300 K, without spin–orbit coupling. The plasma frequency is Drude's, unscreened. All electrons are taken to have one mean free path λ, which isn't calculated. Correlations that make electrons heavier are left out."], "values": {"plasma_frequency_eV": 3.08, "rms_fermi_velocity_1e5_m_per_s": 3.53, "resistivity_times_mean_free_path_1e-16_ohm_m2": 19.4, "lowest_plasma_frequency_eV": 2.31, "highest_plasma_frequency_eV": 3.82, "resistivity_times_mean_free_path_along_best_axis_1e-16_ohm_m2": 12.7, "resistivity_times_mean_free_path_along_worst_axis_1e-16_ohm_m2": 33.6}, "structure": {"cell": {"a": 12.927, "b": 3.284, "c": 8.405, "beta": 129.33}, "sites": [["Hf", "4i", 0.1372, 0, 0.244], ["Hf", "4i", 0.1422, 0, 0.783], ["Ni", "4i", 0.4165, 0, 0.0394], ["Pd", "4i", 0.41, 0, 0.5404]], "relaxed_in": "r²SCAN", "starting_structure": "a guess, made by putting other elements into another crystal's structure, and relaxing or resizing it with learned potentials"}, "ground_state": {"method": "r²SCAN", "program": "dft", "energy_above_hull_meV_per_atom": 0, "magnetic_order": "none"}, "notes_on_the_results": {"notes": ["The plasma frequency is 3.82 eV along b, 2.91 at 10° from a and 2.31 at 10° from the normal to the ab plane, with a root mean square of 3.08. On their own k-mesh, these sums have 0.50 states per eV and atom at the Fermi level.", "The resistivity times λ is 12.7 × 10⁻¹⁶ Ω m² along b, 21.7 at 11° from a and 33.6 at 11° from the normal to the ab plane, with a harmonic mean of 19.4."]}, "run_times": {"this_property": ["r²SCAN single point with band energies, 3 runs (8 atoms, 324 k-points): from 15 s (bands at 157 k-points) to 20 s (bands at 320 k-points) on 16 vCPUs (AMD EPYC), summing to 52 s.", "BoltzTraP2, band interpolation and Boltzmann transport, 2 runs (8 atoms, 7 bands): 4 s (157 irreducible k-points) and 5 s (414 irreducible k-points) on 4 vCPUs (AMD EPYC).", "Together these used 14 vCPU-minutes."]}}